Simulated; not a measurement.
{"formula": "Ru2PdGa3", "space_group": "Cmmm", "property": "plasma frequency and Fermi velocity", "method": {"name": "r²SCAN", "program": "The DFT code and BoltzTraP2 26.3.1", "known_error": "In our tests on 28 metals, its plasma frequencies missed the measured ones by 13% in the median and were mostly too high, most of all in the magnets Fe and FeSn, at 1.7 and 2.6 times the measured."}, "notes": ["BoltzTraP2 interpolated the bands from 399 irreducible k-points. The sums over the Fermi surface are at 300 K, without spin–orbit coupling. The plasma frequency is Drude's, unscreened. All electrons are taken to have one mean free path λ, which isn't calculated. Correlations that make electrons heavier are left out."], "caution": "The crystal's structure or ground state is in some doubt; see the notes after the results.", "structure": {"cell": {"a": 4.194, "b": 12.764, "c": 3.074}, "sites": [["Ru", "4i", 0, 0.3399, 0], ["Pd", "2a", 0, 0, 0], ["Ga", "2c", 0.5, 0, 0.5], ["Ga", "4j", 0, 0.1742, 0.5]], "relaxed_in": "r²SCAN", "starting_structure": "a guess, made by putting other elements into another crystal's structure, and relaxing or resizing it with learned potentials"}, "values": {"plasma_frequency_eV": 4.73, "rms_fermi_velocity_1e5_m_per_s": 7.69, "resistivity_times_mean_free_path_1e-16_ohm_m2": 17.3, "lowest_plasma_frequency_eV": 4.02, "highest_plasma_frequency_eV": 5.29, "resistivity_times_mean_free_path_along_best_axis_1e-16_ohm_m2": 14.2, "resistivity_times_mean_free_path_along_worst_axis_1e-16_ohm_m2": 24.1}, "ground_state": {"method": "r²SCAN", "program": "dft", "energy_above_hull_meV_per_atom": 0, "magnetic_order": "none"}, "notes_on_the_results": {"notes": ["The plasma frequency is 5.29 eV along a, 4.81 along b and 4.02 along c, with a root mean square of 4.73. On their own k-mesh, these sums have 0.20 states per eV and atom at the Fermi level.", "The resistivity times λ is 14.2 × 10⁻¹⁶ Ω m² along a, 16.2 along b and 24.1 along c, with a harmonic mean of 17.3.", "The remaining notes are on the crystal's structure and ground state.", "Learned potentials relaxed some other structures of this formula and put them higher, and DFT didn't calculate them, so one may still be lower."]}, "run_times": {"this_property": ["r²SCAN single point with band energies, 2 runs (6 atoms, 560 k-points): 15 s (bands at 156 k-points) and 22 s (bands at 320 k-points) on 4 vCPUs (AMD EPYC).", "r²SCAN single point with band energies (6 atoms, 560 k-points, bands at 399 k-points): 7 s on 16 vCPUs (AMD EPYC).", "BoltzTraP2, band interpolation and Boltzmann transport, 2 runs (6 atoms, 5 bands): 8 s (156 irreducible k-points) and 9 s (399 irreducible k-points) on 4 vCPUs (AMD EPYC).", "Together these used 5.5 vCPU-minutes."]}}